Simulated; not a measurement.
{"subject": "Diffusion of O as an interstitial, or on a site beside an interstitial N atom, along the Σ3 (112)[1-10] symmetric tilt boundary of TiN (rock salt)", "series": ["Interstitials diffusing along the Σ3 (112)[1-10] symmetric tilt boundary of TiN (rock salt), in which the moving element changes", "Diffusion of O as an interstitial, or on a site beside an interstitial N atom, along grain boundaries of TiN (rock salt), in which the boundary changes"], "method": "Plane-wave PAW r²SCAN, at a cutoff of 540 eV, with no spin–orbit coupling, zero-point energy, tunnelling or entropy. The periodic cell has 240 sites and one defect, 9.5 Å from its images. Its size is fixed, as are the atoms at its second boundary, 13.4 Å away. The perfect crystal's cell has 128 sites, and meshes that are about as dense. A learned potential proposed the defect's forms and the hops between them, some of several atoms at once, within about 4.5 Å of the boundary. An optimiser of ours then relaxed on r²SCAN's forces the forms that might be lowest, and the forms and saddles of the lowest routes, aiming at 0.03 eV/Å, on 4 k-points and with a Gaussian smearing of 0.25 eV. Those runs had no spin. It passed by those of the host's hops that the potential, corrected by the case's DFT results, put about 0.3 eV or more under their route's top. Hops in which atoms pass from site to site in a ring round the cell were left out. Each relaxed hop was traced from end to end, in steps that move no atom by more than about 1 Å, so a short one may have no points but its ends and its top. No frequencies were calculated. Each energy is a single point on 24 k-points, with a search for lower electronic states, extrapolated from a smearing of 0.15 eV. There the program solves a few k-points and interpolates to the rest, and the search's trials take a coarser mesh. The other methods are such single points on r²SCAN's deciding structures, on 24 k-points, scaled to their own volume of TiN: PBEsol (510 eV, lengths × 0.9931) and RPBE (510 eV, lengths × 1.01). Lengths, charges and moments are r²SCAN's. A route is a chain of hops that carries O on without end, at least partly along the named direction, and its migration barrier is its highest point over that defect's lowest form. A guest and its vacancy or extra atom travel together, within about half the cell's width, so routes on which they part are left out. Of the host's atoms only N was sent from site to site, so forms and routes with antisites weren't sought, though any that turned up count. They could raise or lower the barrier. Each migration barrier counts from the lowest state in its own cell, so where the boundary binds the mover it can have a higher one than the crystal and still carry more.", "known_errors": "In random cases without a gap, a second search, twice as hard and on another potential, changed the easiest direction's value by 0.03 eV on average (2% of the mean value), and by over 0.1 eV in 4 of 32, and the other direction's by 0.02 eV on average (1% of the mean value), and by over 0.1 eV in 3 of 32. In tests, mostly of metals' grain boundaries, a new search in a cell of about twice the area changed the easiest direction's value by 0.15 eV on average (8% of the mean value), and by over 0.1 eV in 7 of 12, and the other direction's by 0.13 eV on average (6% of the mean value), and by over 0.1 eV in 3 of 11. One ordered boundary or interface at 0 K isn't a real one, which is more disordered and has many routes.", "lab_check": "Too few measurements could be compared to pass or fail our migration barriers in conducting compounds. The mean error of r²SCAN was 1.56 eV for 3 loosely measured activation energies of guests in films of TiN (205% of their size, with all of ours too high). Such measurements disagree widely, and a film may have open gaps between its grains.", "clean_boundary": {"method": "r²SCAN", "crystal": "rock salt", "sigma": 3, "disorientation_deg": 60.0, "energy_J_m2": 2.389, "excess_volume_A": 0.42, "roomiest_hole_radius_A": 1.92, "roomiest_hole_radius_in_the_bulk_A": 1.83, "repeat_in_coincidence_cells": 1, "found_by": "A search of 555 trials on interatomic potentials, ranked by the learned PET-MAD, varied the grains' slide, the boundary's number of atoms and its repeat, at the crystal's composition. r²SCAN relaxed the lowest candidates, and this is the lowest of those that ended soundly, or the simplest that ties with it."}, "in_the_perfect_crystal": [{"defect": "O as an interstitial, or on a site beside an interstitial N atom", "searched": {"PET-MAD": {"starts": 62, "forms": 8, "paths": 339}, "r²SCAN": {"forms": 6, "paths": 11, "further_tops_looked_at": 10}}, "forms": [{"form": "A", "O": {"neighbours_A": {"Ti": [1.89, 1.89, 1.89, 1.89], "N": [2.14, 2.14, 2.14, 2.14]}, "next_atom_beyond_those_A": 3.5, "Voronoi_volume_A3": 6.9, "from_the_nearest_N_site_A": 1.83, "Bader_charge_e": -1.13}, "over_the_lowest_form_eV": {"r²SCAN": 0.0}}, {"form": "B", "O": {"neighbours_A": {"Ti": [1.98, 1.98, 1.98], "N": [2.18]}, "next_atom_beyond_those_A": 2.53, "Voronoi_volume_A3": 9.9, "from_the_nearest_N_site_A": 0.5, "Bader_charge_e": -1.33}, "N_atom_farthest_off_a_site": {"neighbours_A": {"Ti": [1.87, 1.87, 1.87, 1.91], "N": [2.18, 2.18, 2.18], "O": [2.18]}, "next_atom_beyond_those_A": 3.41, "Voronoi_volume_A3": 7.1, "from_the_nearest_N_site_A": 1.68}, "O_to_that_A": 2.18, "host_atoms_well_off_their_sites": 1, "over_the_lowest_form_eV": {"r²SCAN": 0.58}}], "main_hops": [{"hop": 1, "between_forms": ["A", "B"], "atoms_that_move_A": [["N", 1.37], ["O", 1.33]], "O_at_the_top": {"neighbours_A": {"Ti": [1.89, 1.89, 1.89, 2.34], "N": [2.2, 2.33, 2.33, 2.33]}, "next_atom_beyond_those_A": 3.02, "Voronoi_volume_A3": 8.7, "Bader_charge_e": -1.22}, "top_over_its_two_ends_eV": {"r²SCAN": [1.3, 0.73]}, "top_over_the_lowest_form_eV": {"r²SCAN": 1.3}}, {"hop": 2, "between_forms": ["B", "one that isn't listed"], "atoms_that_move_A": [["N", 1.59]], "N_at_the_top": {"neighbours_A": {"Ti": [1.87, 1.87, 1.87, 2.33], "O": [2.2], "N": [2.38, 2.38, 2.38]}, "next_atom_beyond_those_A": 3.0, "Voronoi_volume_A3": 8.7, "Bader_charge_e": -1.39}, "top_over_the_lowest_form_eV": {"r²SCAN": 1.3}}], "lowest_route_in_any_direction": {"hops_in_a_repeat": 4, "repeat_A": 3.0, "highest_hop": 2, "migration_barrier_eV": {"r²SCAN": 1.3, "RPBE": 1.1}}}], "at_the_boundary": [{"defect": "O as an interstitial, or on a site beside an interstitial N atom", "searched": {"PET-MAD": {"starts": 136, "forms": 59, "paths": 977}, "r²SCAN": {"forms": 14, "paths": 10, "further_tops_looked_at": 10}}, "forms": [{"form": "A", "O": {"height_A": 0.0, "neighbours_A": {"Ti": [1.94, 1.94, 1.97, 1.97]}, "next_atom_beyond_those_A": 2.55, "Voronoi_volume_A3": 9.1, "from_the_nearest_N_site_A": 2.43, "Bader_charge_e": -1.26}, "over_the_lowest_form_eV": {"r²SCAN": 0.0}}, {"form": "B", "O": {"height_A": 0.0, "neighbours_A": {"Ti": [2.18, 2.18, 2.25, 2.25]}, "next_atom_beyond_those_A": 2.55, "Voronoi_volume_A3": 12.8, "from_the_nearest_N_site_A": 0.1, "Bader_charge_e": -1.4}, "N_atom_farthest_off_a_site": {"height_A": 0.0, "neighbours_A": {"Ti": [1.9, 1.9, 1.92, 1.94]}, "next_atom_beyond_those_A": 2.56, "Voronoi_volume_A3": 8.9, "from_the_nearest_N_site_A": 2.4}, "O_to_that_A": 2.76, "host_atoms_well_off_their_sites": 1, "over_the_lowest_form_eV": {"r²SCAN": 1.21}}, {"form": "C", "O": {"height_A": 0.0, "neighbours_A": {"Ti": [1.93, 1.95, 1.98, 2.0]}, "next_atom_beyond_those_A": 2.54, "Voronoi_volume_A3": 9.3, "from_the_nearest_N_site_A": 2.39, "Bader_charge_e": -1.25}, "host_atoms_well_off_their_sites": 1, "over_the_lowest_form_eV": {"r²SCAN": 2.1}}, {"form": "D", "O": {"height_A": 0.05, "neighbours_A": {"Ti": [1.95, 1.98, 2.0, 2.0]}, "next_atom_beyond_those_A": 2.52, "Voronoi_volume_A3": 9.6, "from_the_nearest_N_site_A": 2.34, "Bader_charge_e": -1.29}, "N_atom_farthest_off_a_site": {"height_A": 0.02, "neighbours_A": {"Ti": [1.9, 1.91, 1.92, 1.95]}, "next_atom_beyond_those_A": 2.57, "Voronoi_volume_A3": 9.0, "from_the_nearest_N_site_A": 2.38}, "O_to_that_A": 2.84, "host_atoms_well_off_their_sites": 1, "over_the_lowest_form_eV": {"r²SCAN": 2.15}}, {"form": "E", "O": {"height_A": 0.0, "neighbours_A": {"Ti": [1.94, 2.09, 2.09, 2.09, 2.09], "N": [2.28, 2.28, 2.29]}, "next_atom_beyond_those_A": 3.34, "Voronoi_volume_A3": 9.0, "from_the_nearest_N_site_A": 1.91, "Bader_charge_e": -1.31}, "over_the_lowest_form_eV": {"r²SCAN": 2.2}}, {"form": "F", "O": {"height_A": 0.0, "neighbours_A": {"Ti": [1.93, 1.93, 2.0, 2.04]}, "next_atom_beyond_those_A": 2.58, "Voronoi_volume_A3": 9.5, "from_the_nearest_N_site_A": 2.36, "Bader_charge_e": -1.27}, "host_atoms_well_off_their_sites": 1, "over_the_lowest_form_eV": {"r²SCAN": 2.49}}], "main_hops": [{"hop": 1, "between_forms": ["A", "E"], "atoms_that_move_A": [["O", 1.59]], "O_at_the_top": {"height_A": 0.0, "neighbours_A": {"Ti": [1.91, 2.01, 2.01, 2.31, 2.32], "N": [2.29, 2.29, 2.35]}, "next_atom_beyond_those_A": 3.14, "Voronoi_volume_A3": 9.5, "Bader_charge_e": -1.29}, "top_over_its_two_ends_eV": {"r²SCAN": [2.24, 0.05]}, "top_over_the_lowest_form_eV": {"r²SCAN": 2.24}}, {"hop": 2, "between_forms": ["F", "B"], "atoms_that_move_A": [["O", 2.71]], "O_at_the_top": {"height_A": 0.0, "neighbours_A": {"Ti": [1.85, 1.85]}, "next_atom_beyond_those_A": 2.2, "Voronoi_volume_A3": 11.1, "Bader_charge_e": -1.29}, "top_over_its_two_ends_eV": {"r²SCAN": [1.74, 3.01]}, "top_over_the_lowest_form_eV": {"r²SCAN": 4.23}}, {"hop": 3, "between_forms": ["C", "D"], "atoms_that_move_A": [["N", 3.01]], "N_at_the_top": {"height_A": 1.4, "neighbours_A": {"Ti": [1.82, 1.9, 2.02]}, "next_atom_beyond_those_A": 2.35, "Voronoi_volume_A3": 11.0, "Bader_charge_e": -1.54}, "top_over_its_two_ends_eV": {"r²SCAN": [2.15, 2.1]}, "top_over_the_lowest_form_eV": {"r²SCAN": 4.25}}], "lowest_route_along_[1-10]": {"hops_in_a_repeat": 2, "repeat_A": {"[1-10]": 2.99, "[11-1]": 0.0}, "highest_hop": 1, "migration_barrier_eV": {"r²SCAN": 2.24, "PBEsol": 2.1, "RPBE": 2.02}}, "lowest_route_along_[11-1]": {"hops_in_a_repeat": 10, "repeat_A": {"[1-10]": 2.99, "[11-1]": 7.33}, "highest_hop": 3, "migration_barrier_eV": {"r²SCAN": 4.25, "PBEsol": 4.44, "RPBE": 3.8}}}], "result": {"in the perfect crystal": {"migration_barrier_eV": {"r²SCAN": 1.3, "RPBE": 1.1}}, "along [1-10]": {"migration_barrier_eV": {"r²SCAN": 2.24, "PBEsol": 2.1, "RPBE": 2.02}}, "along [11-1]": {"migration_barrier_eV": {"r²SCAN": 4.25, "PBEsol": 4.44, "RPBE": 3.8}}, "segregation_energy_eV_negative_if_bound": {"r²SCAN": -5.6, "PBEsol": -5.41, "RPBE": -5.16}, "easiest_top_over_the_lowest_state_in_the_perfect_crystal_eV": {"r²SCAN": -3.36, "PBEsol": -3.32, "RPBE": -3.13}, "easiest_direction_less_the_perfect_crystal_eV": {"r²SCAN": 0.94, "RPBE": 0.92}, "with_the_segregation_energy_counted": {"about": "That difference plus the segregation energy is the change in the activation energy of the flux that this defect carries, while it's dilute and in equilibrium with the perfect crystal. A strongly bound one soon fills its sites, and then gains less. Another defect may carry more.", "easiest_direction_less_the_perfect_crystal_eV": {"r²SCAN": -4.67, "RPBE": -4.23}}, "log10_rates": {"about": "The common logarithm of (kT/h) exp(−E/kT), per second, with that migration barrier as E. The prefactor is assumed, and entropies and correlation are left out, so it may be off by a few powers of ten. It's for a defect that is already there.", "at_100_C": {"easiest direction": {"r²SCAN": -17.4, "PBEsol": -15.5, "RPBE": -14.4, "spread": 3.0}, "perfect crystal": {"r²SCAN": -4.7, "RPBE": -2.0}}, "at_400_C": {"easiest direction": {"r²SCAN": -3.6, "PBEsol": -2.6, "RPBE": -2.0, "spread": 1.6}, "perfect crystal": {"r²SCAN": 3.4, "RPBE": 4.9}}}}, "structures": {"of": "O as an interstitial, or on a site beside an interstitial N atom, at the boundary, relaxed in r²SCAN", "cell_A": [[5.9852, 7.3304, 0.0], [-5.9852, 7.3304, 0.0], [0.0, 0.0, 26.7566]], "boundary_at_z_A": 13.38, "symbols": "Ti Ti Ti Ti Ti Ti Ti Ti Ti Ti Ti Ti Ti Ti Ti Ti Ti Ti Ti Ti N N N N N N N N N N N N N N N N N N N N Ti Ti Ti Ti Ti Ti Ti Ti Ti Ti Ti Ti Ti Ti Ti Ti Ti Ti Ti Ti Ti Ti Ti Ti Ti Ti Ti Ti Ti Ti Ti Ti Ti Ti Ti Ti Ti Ti Ti Ti Ti Ti Ti Ti Ti Ti Ti Ti Ti Ti Ti Ti Ti Ti Ti Ti Ti Ti Ti Ti Ti Ti Ti Ti Ti Ti Ti Ti Ti Ti Ti Ti Ti Ti Ti Ti Ti Ti Ti Ti Ti Ti Ti Ti Ti Ti Ti Ti Ti Ti Ti Ti Ti Ti Ti Ti Ti Ti Ti Ti N N N N N N N N N N N N N N N N N N N N N N N N N N N N N N N N N N N N N N N N N N N N N N N N N N N N N N N N N N N N N N N N N N N N N N N N N N N N N N N N N N N N N N N N N N N N N N N N N N N N O", "lowest_form_A": [[-2.24, 11.2, 0.0], [-0.75, 8.59, 1.25], [-2.24, 13.46, 1.82], [-2.24, 13.46, 24.94], [-0.75, 8.59, 25.5], [0.75, 3.87, 0.0], [2.24, 1.26, 1.25], [0.75, 6.13, 1.82], [0.75, 6.13, 24.94], [2.24, 1.26, 25.5], [0.75, 11.2, 0.0], [2.24, 8.59, 1.25], [0.75, 13.46, 1.82], [0.75, 13.46, 24.94], [2.24, 8.59, 25.5], [3.74, 11.2, 0.0], [5.24, 8.59, 1.25], [3.74, 13.46, 1.82], [3.74, 13.46, 24.94], [5.24, 8.59, 25.5], [-2.24, 7.58, 0.0], [-0.75, 12.22, 1.2], [-2.24, 9.83, 1.9], [-2.24, 9.83, 24.85], [-0.75, 12.22, 25.56], [0.75, 0.25, 0.0], [2.24, 4.88, 1.2], [0.75, 2.5, 1.9], [0.75, 2.5, 24.85], [2.24, 4.88, 25.56], [0.75, 7.58, 0.0], [2.24, 12.22, 1.2], [0.75, 9.83, 1.9], [0.75, 9.83, 24.85], [2.24, 12.22, 25.56], [3.74, 7.58, 0.0], [5.24, 12.22, 1.2], [3.74, 9.83, 1.9], [3.74, 9.83, 24.85], [5.24, 12.22, 25.56], [-0.75, 11.0, 2.78], [-2.24, 8.56, 3.69], [-0.75, 13.46, 4.48], [-2.24, 11.0, 5.4], [-0.75, 8.56, 6.24], [-2.24, 13.42, 7.09], [-0.75, 10.99, 7.95], [-2.25, 8.53, 8.86], [-0.75, 13.43, 9.67], [-2.24, 10.98, 10.56], [-0.75, 8.54, 11.51], [-2.26, 13.4, 12.11], [-0.76, 10.77, 13.38], [-2.26, 13.39, 14.64], [-0.75, 8.53, 15.24], [-2.24, 10.98, 16.2], [-0.75, 13.43, 17.09], [-2.25, 8.53, 17.89], [-0.75, 10.99, 18.81], [-2.24, 13.42, 19.66], [-0.75, 8.56, 20.52], [-2.24, 11.0, 21.36], [-0.75, 13.46, 22.28], [-2.24, 8.56, 23.07], [-0.75, 11.0, 23.98], [2.25, 3.67, 2.78], [0.75, 1.23, 3.69], [2.24, 6.13, 4.48], [0.75, 3.66, 5.4], [2.24, 1.24, 6.24], [0.75, 6.09, 7.09], [2.24, 3.66, 7.94], [0.75, 1.19, 8.86], [2.25, 6.11, 9.64], [0.75, 3.66, 10.53], [2.24, 1.18, 11.52], [0.75, 6.1, 12.1], [2.23, 3.35, 13.38], [0.75, 6.1, 14.66], [2.24, 1.17, 15.24], [0.75, 3.66, 16.23], [2.25, 6.11, 17.12], [0.75, 1.19, 17.89], [2.24, 3.66, 18.82], [0.75, 6.09, 19.66], [2.24, 1.23, 20.51], [0.75, 3.66, 21.36], [2.24, 6.13, 22.28], [0.75, 1.23, 23.07], [2.25, 3.67, 23.98], [2.24, 11.0, 2.78], [0.75, 8.56, 3.69], [2.24, 13.46, 4.48], [0.75, 11.0, 5.4], [2.24, 8.56, 6.24], [0.75, 13.42, 7.1], [2.24, 10.99, 7.95], [0.75, 8.54, 8.86], [2.24, 13.43, 9.67], [0.75, 10.98, 10.58], [2.24, 8.54, 11.51], [0.75, 13.4, 12.12], [2.26, 10.77, 13.38], [0.75, 13.39, 14.63], [2.24, 8.53, 15.24], [0.75, 10.98, 16.17], [2.24, 13.43, 17.09], [0.75, 8.54, 17.9], [2.24, 10.99, 18.81], [0.75, 13.42, 19.66], [2.24, 8.56, 20.51], [0.75, 11.0, 21.36], [2.24, 13.46, 22.28], [0.75, 8.56, 23.07], [2.25, 11.0, 23.98], [5.24, 11.0, 2.78], [3.74, 8.56, 3.69], [5.24, 13.46, 4.48], [3.74, 11.0, 5.4], [5.24, 8.57, 6.24], [3.74, 13.43, 7.09], [5.24, 10.99, 7.94], [3.74, 8.53, 8.86], [5.23, 13.44, 9.64], [3.73, 10.98, 10.56], [5.24, 8.51, 11.52], [3.76, 13.4, 12.11], [5.25, 10.68, 13.38], [3.76, 13.4, 14.64], [5.24, 8.5, 15.23], [3.73, 10.98, 16.2], [5.23, 13.44, 17.12], [3.74, 8.53, 17.89], [5.24, 10.99, 18.82], [3.74, 13.42, 19.66], [5.24, 8.56, 20.51], [3.74, 11.0, 21.36], [5.24, 13.46, 22.28], [3.74, 8.56, 23.07], [5.24, 11.0, 23.98], [-0.75, 14.65, 2.79], [-2.24, 12.24, 3.64], [-0.75, 9.78, 4.54], [-2.24, 14.66, 5.39], [-0.75, 12.22, 6.23], [-2.24, 9.76, 7.12], [-0.75, 7.34, 7.94], [-2.24, 12.21, 8.8], [-0.75, 9.75, 9.71], [-2.24, 7.34, 10.56], [-0.75, 12.16, 11.46], [-2.26, 9.78, 12.16], [-0.75, 14.38, 13.38], [-2.25, 9.77, 14.6], [-0.75, 12.15, 15.3], [-2.24, 7.33, 16.2], [-0.75, 9.75, 17.05], [-2.24, 12.21, 17.95], [-0.75, 7.34, 18.81], [-2.24, 9.76, 19.64], [-0.75, 12.22, 20.53], [-2.24, 14.66, 21.37], [-0.75, 9.78, 22.22], [-2.24, 12.24, 23.12], [-0.75, 14.65, 23.96], [2.24, 7.32, 2.79], [0.75, 4.91, 3.64], [2.24, 2.45, 4.54], [0.75, 7.33, 5.38], [2.25, 4.9, 6.22], [0.75, 2.43, 7.12], [2.24, -0.0, 7.96], [0.75, 4.88, 8.8], [2.25, 2.41, 9.7], [0.75, -0.0, 10.56], [2.27, 4.86, 11.34], [0.75, 2.4, 12.14], [2.24, 7.05, 13.38], [0.75, 2.4, 14.62], [2.27, 4.85, 15.42], [0.75, -0.0, 16.2], [2.25, 2.41, 17.06], [0.75, 4.88, 17.96], [2.24, -0.0, 18.8], [0.75, 2.43, 19.64], [2.25, 4.89, 20.54], [0.75, 7.33, 21.37], [2.24, 2.45, 22.22], [0.75, 4.91, 23.12], [2.24, 7.32, 23.96], [2.24, 14.65, 2.79], [0.75, 12.24, 3.64], [2.24, 9.78, 4.54], [0.75, 14.66, 5.39], [2.24, 12.22, 6.23], [0.75, 9.77, 7.11], [2.24, 7.34, 7.94], [0.75, 12.2, 8.82], [2.24, 9.75, 9.71], [0.75, 7.35, 10.53], [2.25, 12.16, 11.46], [0.75, 9.77, 12.17], [2.25, 14.38, 13.38], [0.75, 9.77, 14.59], [2.25, 12.15, 15.3], [0.75, 7.35, 16.23], [2.24, 9.75, 17.05], [0.75, 12.2, 17.94], [2.24, 7.34, 18.81], [0.75, 9.77, 19.64], [2.24, 12.22, 20.53], [0.75, 14.66, 21.37], [2.24, 9.78, 22.22], [0.75, 12.24, 23.12], [2.24, 14.65, 23.96], [5.24, 14.65, 2.79], [3.74, 12.24, 3.64], [5.24, 9.78, 4.54], [3.74, 14.66, 5.39], [5.24, 12.23, 6.22], [3.74, 9.76, 7.12], [5.24, 7.33, 7.96], [3.74, 12.21, 8.8], [5.24, 9.74, 9.7], [3.74, 7.34, 10.56], [5.21, 12.19, 11.34], [3.75, 9.78, 12.16], [5.24, 14.38, 13.38], [3.75, 9.77, 14.6], [5.21, 12.18, 15.41], [3.74, 7.33, 16.2], [5.23, 9.74, 17.06], [3.74, 12.21, 17.95], [5.24, 7.33, 18.8], [3.74, 9.76, 19.64], [5.24, 12.22, 20.54], [3.74, 14.66, 21.37], [5.24, 9.78, 22.22], [3.74, 12.24, 23.12], [5.24, 14.65, 23.96], [0.75, 4.65, 13.38]], "top_of_the_easiest_route_A": [[-2.24, 11.2, 0.0], [-0.75, 8.59, 1.25], [-2.24, 13.46, 1.82], [-2.24, 13.46, 24.94], [-0.75, 8.59, 25.5], [0.75, 3.87, 0.0], [2.24, 1.26, 1.25], [0.75, 6.13, 1.82], [0.75, 6.13, 24.94], [2.24, 1.26, 25.5], [0.75, 11.2, 0.0], [2.24, 8.59, 1.25], [0.75, 13.46, 1.82], [0.75, 13.46, 24.94], [2.24, 8.59, 25.5], [3.74, 11.2, 0.0], [5.24, 8.59, 1.25], [3.74, 13.46, 1.82], [3.74, 13.46, 24.94], [5.24, 8.59, 25.5], [-2.24, 7.58, 0.0], [-0.75, 12.22, 1.2], [-2.24, 9.83, 1.9], [-2.24, 9.83, 24.85], [-0.75, 12.22, 25.56], [0.75, 0.25, 0.0], [2.24, 4.88, 1.2], [0.75, 2.5, 1.9], [0.75, 2.5, 24.85], [2.24, 4.88, 25.56], [0.75, 7.58, 0.0], [2.24, 12.22, 1.2], [0.75, 9.83, 1.9], [0.75, 9.83, 24.85], [2.24, 12.22, 25.56], [3.74, 7.58, 0.0], [5.24, 12.22, 1.2], [3.74, 9.83, 1.9], [3.74, 9.83, 24.85], [5.24, 12.22, 25.56], [-0.75, 11.0, 2.78], [-2.24, 8.56, 3.69], [-0.75, 13.46, 4.48], [-2.24, 11.0, 5.4], [-0.75, 8.56, 6.24], [-2.23, 13.43, 7.08], [-0.74, 10.99, 7.94], [-2.24, 8.52, 8.86], [-0.76, 13.43, 9.68], [-2.24, 10.98, 10.54], [-0.74, 8.52, 11.53], [-2.34, 13.36, 12.13], [-0.74, 10.78, 13.38], [-2.34, 13.36, 14.62], [-0.74, 8.52, 15.23], [-2.24, 10.98, 16.22], [-0.76, 13.43, 17.08], [-2.24, 8.52, 17.9], [-0.74, 10.99, 18.82], [-2.23, 13.43, 19.68], [-0.75, 8.56, 20.52], [-2.24, 11.0, 21.36], [-0.75, 13.46, 22.28], [-2.24, 8.56, 23.07], [-0.74, 11.0, 23.98], [2.24, 3.67, 2.78], [0.75, 1.23, 3.69], [2.24, 6.13, 4.48], [0.75, 3.66, 5.4], [2.24, 1.23, 6.24], [0.74, 6.1, 7.08], [2.24, 3.66, 7.93], [0.74, 1.19, 8.86], [2.24, 6.13, 9.61], [0.75, 3.65, 10.53], [2.24, 1.18, 11.46], [0.77, 6.08, 12.1], [2.25, 3.18, 13.38], [0.77, 6.08, 14.65], [2.24, 1.18, 15.3], [0.75, 3.65, 16.23], [2.24, 6.13, 17.15], [0.74, 1.19, 17.9], [2.24, 3.66, 18.83], [0.74, 6.1, 19.67], [2.24, 1.23, 20.51], [0.75, 3.66, 21.36], [2.24, 6.13, 22.28], [0.75, 1.23, 23.07], [2.25, 3.67, 23.98], [2.25, 11.01, 2.78], [0.75, 8.56, 3.69], [2.24, 13.46, 4.48], [0.75, 11.0, 5.4], [2.24, 8.56, 6.25], [0.75, 13.42, 7.1], [2.25, 11.0, 7.95], [0.75, 8.55, 8.86], [2.24, 13.43, 9.67], [0.75, 10.98, 10.58], [2.26, 8.54, 11.62], [0.74, 13.4, 12.13], [2.23, 10.83, 13.38], [0.74, 13.4, 14.63], [2.26, 8.54, 15.13], [0.75, 10.99, 16.18], [2.24, 13.43, 17.08], [0.75, 8.55, 17.89], [2.25, 11.0, 18.8], [0.75, 13.42, 19.66], [2.24, 8.56, 20.51], [0.75, 11.0, 21.36], [2.24, 13.46, 22.28], [0.75, 8.56, 23.07], [2.25, 11.01, 23.98], [5.24, 11.0, 2.78], [3.74, 8.56, 3.69], [5.24, 13.46, 4.48], [3.74, 11.0, 5.4], [5.24, 8.56, 6.24], [3.74, 13.42, 7.1], [5.24, 10.99, 7.94], [3.74, 8.55, 8.87], [5.23, 13.43, 9.66], [3.74, 10.99, 10.57], [5.23, 8.49, 11.56], [3.75, 13.4, 12.12], [5.17, 10.73, 13.38], [3.75, 13.4, 14.63], [5.23, 8.49, 15.19], [3.74, 10.99, 16.18], [5.24, 13.43, 17.1], [3.74, 8.55, 17.89], [5.24, 10.99, 18.82], [3.74, 13.42, 19.65], [5.24, 8.56, 20.51], [3.74, 11.0, 21.35], [5.24, 13.46, 22.28], [3.74, 8.56, 23.07], [5.24, 11.0, 23.98], [-0.75, 14.65, 2.79], [-2.24, 12.24, 3.64], [-0.75, 9.78, 4.54], [-2.24, 14.66, 5.38], [-0.75, 12.22, 6.22], [-2.24, 9.76, 7.12], [-0.74, 7.33, 7.96], [-2.24, 12.22, 8.78], [-0.75, 9.75, 9.71], [-2.23, 7.33, 10.56], [-0.78, 12.16, 11.46], [-2.25, 9.76, 12.15], [-0.75, 14.4, 13.38], [-2.25, 9.76, 14.61], [-0.78, 12.16, 15.3], [-2.24, 7.33, 16.2], [-0.75, 9.75, 17.05], [-2.24, 12.22, 17.98], [-0.74, 7.33, 18.8], [-2.24, 9.76, 19.64], [-0.75, 12.22, 20.53], [-2.24, 14.66, 21.37], [-0.75, 9.78, 22.22], [-2.24, 12.24, 23.12], [-0.75, 14.65, 23.96], [2.24, 7.32, 2.79], [0.75, 4.91, 3.64], [2.24, 2.45, 4.54], [0.75, 7.33, 5.38], [2.24, 4.9, 6.22], [0.74, 2.43, 7.12], [2.24, -0.01, 7.96], [0.74, 4.88, 8.78], [2.24, 2.4, 9.68], [0.73, -0.01, 10.56], [2.25, 4.86, 11.12], [0.75, 2.44, 12.15], [2.27, 7.39, 13.38], [0.75, 2.44, 14.6], [2.25, 4.86, 15.64], [0.73, -0.01, 16.2], [2.24, 2.4, 17.07], [0.74, 4.88, 17.97], [2.24, -0.01, 18.8], [0.74, 2.43, 19.64], [2.24, 4.9, 20.54], [0.75, 7.33, 21.38], [2.24, 2.45, 22.22], [0.75, 4.91, 23.12], [2.24, 7.32, 23.96], [2.24, 14.65, 2.79], [0.75, 12.24, 3.64], [2.24, 9.79, 4.53], [0.75, 14.66, 5.39], [2.24, 12.23, 6.22], [0.75, 9.77, 7.12], [2.25, 7.34, 7.93], [0.75, 12.21, 8.82], [2.24, 9.76, 9.72], [0.76, 7.35, 10.56], [2.24, 12.16, 11.46], [0.74, 9.79, 12.17], [2.25, 14.37, 13.38], [0.74, 9.79, 14.59], [2.24, 12.16, 15.29], [0.76, 7.35, 16.2], [2.24, 9.76, 17.04], [0.75, 12.21, 17.94], [2.25, 7.34, 18.82], [0.75, 9.77, 19.64], [2.24, 12.23, 20.53], [0.75, 14.66, 21.37], [2.24, 9.79, 22.22], [0.75, 12.24, 23.12], [2.24, 14.65, 23.96], [5.24, 14.65, 2.79], [3.74, 12.24, 3.64], [5.24, 9.78, 4.54], [3.74, 14.66, 5.39], [5.24, 12.22, 6.22], [3.74, 9.76, 7.12], [5.23, 7.33, 7.96], [3.74, 12.21, 8.81], [5.23, 9.74, 9.71], [3.73, 7.34, 10.58], [5.26, 12.15, 11.47], [3.74, 9.79, 12.17], [5.26, 14.38, 13.38], [3.74, 9.79, 14.58], [5.26, 12.15, 15.29], [3.73, 7.34, 16.18], [5.24, 9.74, 17.05], [3.74, 12.21, 17.94], [5.23, 7.33, 18.8], [3.74, 9.76, 19.64], [5.24, 12.22, 20.53], [3.74, 14.66, 21.37], [5.24, 9.78, 22.22], [3.74, 12.24, 23.12], [5.24, 14.65, 23.96], [1.95, 5.07, 13.38]]}, "run_times": ["search for forms and paths on the learned potential PET-MAD, 2 runs (129 to 241 atoms): 39 to 9,769 s each on 16 vCPUs (AMD EPYC, Intel Xeon).", "r²SCAN relaxations of forms, paths and saddles in the DFT code, 24 runs (129 to 241 atoms): 9 to 161 s each on one H100.", "force constants on the learned potential PET-MAD, from which DFT's optimiser starts, 14 runs (129 to 241 atoms): 26 to 427 s each on 8 vCPUs (AMD EPYC, Intel Xeon).", "search for forms and paths on the learned potential PET-MAD, 30 runs (129 to 241 atoms): 2 to 4,631 s each on 8 vCPUs (AMD EPYC, Intel Xeon).", "r²SCAN single point, with a search for lower electronic states, in the DFT code, 14 runs (129 to 241 atoms): 31 to 81 s each on one H100.", "PBEsol stresses of the perfect crystal, for its lattice, in the DFT code (2 atoms): 5 s on 16 vCPUs (AMD EPYC).", "PBEsol single point, with a search for lower electronic states, in the DFT code, 8 runs (129 to 241 atoms): 20 to 47 s each on one H100.", "RPBE stresses of the perfect crystal, for its lattice, in the DFT code (2 atoms): 5 s on 16 vCPUs (AMD EPYC).", "RPBE single point, with a search for lower electronic states, in the DFT code, 8 runs (129 to 241 atoms): 21 to 42 s each on one H100.", "r²SCAN relaxations of forms, paths and saddles in the DFT code, 22 runs (129 atoms): 219 to 8,029 s each on 8 vCPUs (AMD EPYC 9755, Intel Xeon).", "r²SCAN single point, with a search for lower electronic states, in the DFT code (128 atoms): 276 s on 16 vCPUs (AMD EPYC).", "PBEsol single point, with a search for lower electronic states, in the DFT code (128 atoms): 163 s on 16 vCPUs (AMD EPYC).", "RPBE single point, with a search for lower electronic states, in the DFT code (128 atoms): 169 s on 16 vCPUs (AMD EPYC)."]}